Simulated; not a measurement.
{"material": "I4/mmm MoSi₂(101) on F-43m GaSb(110)", "family": "metals on semiconductors and insulators", "design": {"substrate": "GaSb", "film": "MoSi2", "fit": 1}, "method": "One abrupt interface between two stoichiometric slabs in vacuum, at 0 K, with the film strained to the substrate. Indices are on the axes of each space group's standard setting. Each crystal was relaxed beforehand in r²SCAN+rVV10 in VASP. The learned potential PET-MAD ranked its faces and endings, and with D3 chose the arrangement, and but for magnetic metals and some other magnets set the film's thinning and inner displacements and each slab's far face, which DFT holds as they are. r²SCAN+rVV10 in our DFT code (PAW, 480 eV, dipole correction) relaxed up to 6 Å on each side of the interface, and the same atoms of each slab alone, for up to three pairs of endings. The values are those of the pair with the highest work of separation less the cost of its two cuts, which is the potential's less what the bare slabs gain in DFT. Band edges are those of the unstrained bulk crystals in HSE06, plus any spin–orbit shift from r²SCAN in VASP, lined up by the atoms' potentials in each slab's middle, and followed to the interface along any field there.", "check_against_measurements": {"summary": "The barriers were compared with published measurements on 249 pairs, whatever face was measured and with a pair's two barriers related by its measured gap, and were 0.45 eV off for electrons and 0.53 for holes (root mean square), with the largest misses on wide gaps. Their differences between two substrates under one metal beat predicting none, though for electrons only narrowly without the gaps of over 5 eV, but those between two metals on one substrate didn't: they were 0.44 eV off against 0.38, though 70% of those measured at 0.2 eV or more had the right sign. The works were compared with those of 62 pairs, mostly from liquid drops on ceramics or glass and then raised by 28% (the median by which the solid metals' calculated surface energies exceed their liquids' measured surface tensions), and were 0.76 J/m² too high on average, most of all on nitrides, SiC and diamond, and their differences were worse than predicting none (1.04 against 0.54 J/m²). The dipole is unchecked. Where two metals' barriers were calculated to differ by 0.65 eV or more, the measured difference was typically a third of that, so a ranking of metals is the calculation's, and may not hold in real contacts. The 25 electron barriers that were calculated at 0.6 eV or less, with 1.5 eV or more for holes, were 0.5 eV too low on average. About a fifth of the library was added after this comparison: most of its magnets, ordered alloys and semimetals, every crystal of over 24 atoms, and those with Pr, Nd or a noble gas. Eleven electron barriers with those metals, seven of them Cr's, were then 0.77 eV off, or 0.43 without Cr on BN, which was 2.2 eV too low. Three more were stopped unfinished.", "properties": {"electron barrier": {"bar": "missed, with an error in a change of substrate of 0.63 eV, against a bar of 0.40 and 1.31 for predicting no change", "least_change_taken_as_resolved": "0.65 eV"}, "hole barrier": {"bar": "missed, with an error in a change of substrate of 0.80 eV, against a bar of 0.40 and 1.71 for predicting no change", "least_change_taken_as_resolved": "0.8 eV"}}, "failed": {"a barrier's change between two metals on one substrate": "an error of 0.44 eV, against a bar of 0.40 and 0.38 for predicting no change", "work of separation": "an error in a change of 1.04 J/m², against a bar of 0.45 and 0.54 for predicting no change"}}, "known_limit": "Against measurements of liquid metals on crystals with a gap, this method's works of separation did worse than predicting no change. They are those of ideal, clean faces, and can be many times the measured ones, above all on diamond, SiC and nitrides. Our DFT code often warns that a k-mesh, which is shifted off Γ, lacks the crystal's symmetry. For 107 bulk crystals with that warning, the HSE06 gaps were within 0.1 eV of VASP's. Its effect on the slabs is untested.", "warnings": ["Nothing tests how far the two crystals would react in time, or whether this interface could be grown. Other faces, endings or oxygen contents can give very different values."], "caution": "Some of these results are doubtful; see the notes after them.", "substrate": {"formula": "GaSb", "space_group": "F-43m", "lattice_lengths_A": [6.11, 6.11, 6.11], "face": "(110)", "cells_in_the_ending": 1, "outer_planes_before_relaxing": "GaSb, GaSb at 2.2 Å", "on_the_relaxed_bare_face": "each element's outermost atom lies at a depth of 0.0 Å for Sb and 0.8 Å for Ga", "hse06_gap_eV": 0.61, "r2scan_rvv10_gap_without_spin_orbit_coupling_eV": 0.49, "spin_orbit_coupling_included": true, "bare_ionisation_energy_eV": 4.56, "bare_electron_affinity_eV": 3.95}, "film": {"formula": "MoSi2", "space_group": "I4/mmm", "lattice_lengths_A": [3.198, 3.198, 7.817], "face": "(101)", "cells_in_the_ending": 1, "outer_planes_before_relaxing": "Si, Mo at 1.0 Å, Si at 2.0 Å, Si at 3.0 Å", "on_the_relaxed_bare_face": "each element's outermost atom lies at a depth of 0.0 Å for Si and 1.0 Å for Mo", "note": "The lattice lengths are the unstrained crystal's, and the bare levels the strained film's.", "bare_work_function_eV": 5.12}, "fit": "4 cells of MoSi₂(101) on 2 of GaSb(110), with [010] along [001], in 52.8 Å² and 92 atoms; the film is strained by +2.3% and −4.5% in the plane and +0.9% along its normal", "values": {"electron_barrier_eV": 0.03, "hole_barrier_eV": 0.59, "work_of_separation_J_per_m2": 1.34, "shortest_distance_across_A": 2.42, "interface_dipole_eV": 1.14}, "standard_errors": {"electron_barrier_eV": 0.2, "hole_barrier_eV": 0.2, "interface_dipole_eV": 0.2}, "definitions": {"electron_barrier_eV": "The substrate's conduction edge less the Fermi level.", "hole_barrier_eV": "The Fermi level less the substrate's valence edge.", "work_of_separation_J_per_m2": "The energy to part the interface into two relaxed slabs, with the film still strained.", "shortest_distance_across_A": "The shortest distance between an atom of the substrate and one of the film.", "interface_dipole_eV": "How far joining raises the film's levels against the substrate's, from where a common vacuum level puts them.", "standard_errors": "Rough allowances for tied endings, a field in a slab, charge in r²SCAN's bands or a semimetal's gap on the k-mesh. They aren't statistical, and leave out the method's own error."}, "search": ["the learned potential PET-MAD, with D3's dispersion, relaxed 32 placings, and has a work of separation of 1.47 J/m² for this one", "GaSb ends, before relaxing and in one cell of its face, in GaSb, GaSb at 2.2 Å", "MoSi₂ ends, before relaxing and in one cell of its face, in Si, Mo at 1.0 Å, Si at 2.0 Å, Si at 3.0 Å"], "other_endings": [], "bonding": "shortest distance across 2.42 Å (Si–Ga, the film's atom first); contacts within 1.17 times their covalent radii and 0.7 Å of both atoms' shortest: Si–Ga 1.9 per nm² at 2.42 Å, Mo–Ga 3.8 per nm² at 2.53–3.01 Å, Si–Sb 5.7 per nm² at 2.58–2.73 Å, Mo–Sb 5.7 per nm² at 3.01–3.11 Å", "structure": {"cell_A": [[0.0, 6.11, 0.0], [-8.64, 0.0, 0.0], [0.0, 0.0, 48.0]], "symbols": "Ga Sb Ga Sb Ga Sb Ga Sb Ga Sb Ga Sb Ga Sb Ga Sb Ga Sb Ga Sb Ga Sb Ga Sb Ga Sb Ga Sb Ga Sb Ga Sb Ga Sb Ga Sb Ga Sb Ga Sb Ga Sb Ga Sb Si Mo Si Si Mo Si Si Mo Si Si Mo Si Si Mo Si Si Mo Si Si Mo Si Si Mo Si Si Mo Si Si Mo Si Si Mo Si Si Mo Si Si Mo Si Si Mo Si Si Mo Si Si Mo Si", "substrate_atoms": 44, "positions_from_the_learned_potential_A": [[-0.01, 0.46, 7.58], [-2.17, 1.74, 6.8], [-2.16, 3.03, 9.14], [-8.64, 4.57, 9.27], [-4.32, 0.01, 11.41], [-2.16, 1.55, 11.37], [-2.16, 3.05, 13.56], [-4.32, 4.58, 13.56], [-4.32, 0.0, 15.72], [-2.16, 1.53, 15.72], [-2.16, 3.05, 17.88], [-4.32, 4.58, 17.88], [-4.32, 0.0, 20.04], [-2.16, 1.53, 20.04], [-2.16, 3.05, 22.2], [-4.32, 4.58, 22.2], [-4.33, 0.04, 24.34], [-2.14, 1.51, 24.35], [-2.19, 3.12, 26.42], [-4.37, 4.58, 26.49], [-3.45, 5.16, 28.91], [-2.5, 1.56, 28.58], [-4.33, 0.46, 7.58], [-6.49, 1.74, 6.8], [-6.48, 3.03, 9.14], [-4.32, 4.57, 9.27], [-8.64, 0.01, 11.41], [-6.48, 1.55, 11.37], [-6.48, 3.05, 13.56], [0.0, 4.58, 13.56], [0.0, 0.0, 15.72], [-6.48, 1.53, 15.72], [-6.48, 3.05, 17.88], [0.0, 4.58, 17.88], [0.0, 0.0, 20.04], [-6.48, 1.53, 20.04], [-6.48, 3.05, 22.2], [0.0, 4.58, 22.2], [-8.63, 6.11, 24.33], [-6.49, 1.54, 24.38], [-6.49, 3.04, 26.55], [-8.64, 4.59, 26.49], [-0.24, 6.06, 28.64], [-6.81, 1.72, 28.89], [-6.54, 3.13, 41.2], [-4.06, 3.13, 40.23], [-5.89, 1.6, 39.34], [-3.43, 1.6, 38.34], [-5.26, 3.13, 37.32], [-7.1, 1.6, 36.35], [-4.68, 1.6, 35.36], [-6.53, 3.13, 34.36], [-4.05, 3.13, 33.38], [-5.93, 1.59, 32.43], [-3.48, 4.66, 31.41], [-5.22, 3.09, 30.58], [-2.22, 1.6, 41.2], [-8.38, 1.6, 40.23], [-1.57, 0.08, 39.34], [-7.75, 0.08, 38.34], [-0.94, 1.6, 37.32], [-2.78, 0.08, 36.35], [-0.36, 0.08, 35.35], [-2.2, 1.6, 34.36], [-8.37, 1.59, 33.34], [-1.61, 0.03, 32.35], [-7.72, 3.1, 31.42], [-0.93, 1.71, 30.62], [-6.54, 0.08, 41.2], [-4.06, 0.08, 40.23], [-5.89, 4.66, 39.34], [-3.43, 4.66, 38.34], [-5.26, 0.08, 37.32], [-7.1, 4.66, 36.35], [-4.68, 4.66, 35.36], [-6.52, 0.07, 34.37], [-4.04, 0.07, 33.36], [-5.94, 4.67, 32.37], [-3.43, 1.61, 31.47], [-5.29, 0.17, 30.54], [-2.22, 4.66, 41.2], [-8.38, 4.66, 40.23], [-1.57, 3.13, 39.34], [-7.75, 3.13, 38.34], [-0.94, 4.66, 37.32], [-2.78, 3.13, 36.35], [-0.36, 3.13, 35.35], [-2.2, 4.66, 34.37], [-8.36, 4.66, 33.35], [-1.64, 3.18, 32.43], [-7.8, 0.06, 31.41], [-0.93, 4.56, 30.44]], "relaxed_positions_A": [[-0.01, 0.46, 7.58], [-2.17, 1.74, 6.8], [-2.16, 3.03, 9.14], [-8.64, 4.57, 9.27], [-4.32, 0.01, 11.41], [-2.16, 1.55, 11.37], [-2.16, 3.05, 13.56], [-4.32, 4.58, 13.56], [-4.32, 0.0, 15.72], [-2.16, 1.53, 15.72], [-2.16, 3.05, 17.88], [-4.32, 4.58, 17.88], [-4.32, 0.0, 20.04], [-2.16, 1.53, 20.04], [-2.16, 3.05, 22.2], [-4.32, 4.58, 22.2], [-4.31, 0.02, 24.35], [-2.12, 1.49, 24.33], [-2.12, 3.12, 26.38], [-4.3, 4.59, 26.52], [-3.38, 5.23, 28.93], [-2.47, 1.62, 28.58], [-4.33, 0.46, 7.58], [-6.49, 1.74, 6.8], [-6.48, 3.03, 9.14], [-4.32, 4.57, 9.27], [-8.64, 0.01, 11.41], [-6.48, 1.55, 11.37], [-6.48, 3.05, 13.56], [0.0, 4.58, 13.56], [0.0, 0.0, 15.72], [-6.48, 1.53, 15.72], [-6.48, 3.05, 17.88], [0.0, 4.58, 17.88], [0.0, 0.0, 20.04], [-6.48, 1.53, 20.04], [-6.48, 3.05, 22.2], [0.0, 4.58, 22.2], [-8.59, 6.09, 24.35], [-6.47, 1.54, 24.37], [-6.4, 2.98, 26.59], [-8.56, 4.56, 26.5], [-0.3, 6.05, 28.63], [-6.83, 1.66, 28.94], [-6.6, 3.14, 41.22], [-4.13, 3.14, 40.26], [-5.96, 1.62, 39.37], [-3.49, 1.62, 38.36], [-5.33, 3.14, 37.35], [-7.17, 1.62, 36.37], [-4.72, 1.62, 35.39], [-6.57, 3.15, 34.37], [-4.09, 3.14, 33.39], [-5.96, 1.61, 32.45], [-3.52, 4.69, 31.4], [-5.23, 3.12, 30.62], [-2.28, 1.62, 41.22], [-8.45, 1.62, 40.26], [-1.64, 0.09, 39.37], [-7.81, 0.09, 38.36], [-1.01, 1.62, 37.35], [-2.85, 0.09, 36.37], [-0.4, 0.09, 35.38], [-2.24, 1.62, 34.38], [-8.41, 1.61, 33.36], [-1.63, 0.05, 32.37], [-7.74, 3.12, 31.41], [-0.96, 1.71, 30.66], [-6.6, 0.09, 41.22], [-4.13, 0.09, 40.26], [-5.96, 4.67, 39.37], [-3.49, 4.67, 38.36], [-5.33, 0.09, 37.35], [-7.17, 4.67, 36.37], [-4.73, 4.67, 35.38], [-6.57, 0.09, 34.38], [-4.08, 0.09, 33.38], [-5.97, 4.69, 32.38], [-3.43, 1.63, 31.5], [-5.28, 0.19, 30.57], [-2.28, 4.67, 41.22], [-8.45, 4.67, 40.26], [-1.64, 3.14, 39.37], [-7.81, 3.15, 38.36], [-1.01, 4.67, 37.35], [-2.85, 3.14, 36.37], [-0.4, 3.14, 35.38], [-2.25, 4.67, 34.37], [-8.41, 4.68, 33.37], [-1.66, 3.18, 32.44], [-7.83, 0.08, 31.43], [-0.93, 4.59, 30.46]], "largest_force_eV_per_A": 0.075}, "notes_on_the_results": {"warnings": ["The Fermi level has reached r²SCAN's own conduction band, whose carriers hold it back, so the barriers are less sure. The edges are read just behind the relaxed atoms.", "The joined cell has rearranged, moving an atom of Ga in GaSb by 1.3 Å, and another search could end elsewhere."]}, "run_times": ["structure search with the learned potential PET-MAD and D3 (92 atoms): 106 s on 16 vCPUs (AMD EPYC).", "r²SCAN+rVV10 potentials and edges of a bulk crystal in our DFT code (2 atoms): 4 s on 16 vCPUs (AMD EPYC).", "HSE06 band edges of a bulk crystal in our DFT code (2 atoms): 8 s on 16 vCPUs (AMD EPYC).", "r²SCAN+rVV10 relaxation of a slab in our DFT code, 3 runs (44 to 92 atoms): 36 to 370 s each on 16 vCPUs (Intel Xeon).", "r²SCAN+rVV10 single point of a slab in our DFT code, 3 runs (44 to 92 atoms): 49 to 225 s each on 16 vCPUs (AMD EPYC, Intel Xeon)."]}